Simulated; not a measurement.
{"reaction": "WCl6 + HBr → WBrCl5 + HCl", "what": "Protolysis in the gas: the Br of HBr takes the place of Cl on W, and that leaves with its H.", "about": "One reaction of two uncharged molecules in the gas. The first is a precursor for atomic layer or chemical vapour deposition, a fragment of one or the product of its earlier exchanges, and the other a co-reactant, etchant, by-product or radical that it may meet. Such reactions run where doses overlap, and are only analogues of those on a surface. The reaction was listed by rule, so the same pair may react faster in another way, and its molecules may never have been made. Each is taken as a monomer, though some, such as BH3 and many of Al's, dimerise. Formulas show which atoms are joined, and no multiple bonds.", "method": {"program": "PySCF 2.15.1, in Gaussian basis sets with density fitting. Elements beyond Kr have scalar-relativistic core potentials, and lighter ones no relativity.", "search": "The learned potential OrbMol-v2 searched each molecule's shapes, conformers and spins. It sought the path from random guesses with the bonds half made, and by drawing the free molecules together, and followed each saddle down on both sides. Isomers of one complex are taken to interconvert freely.", "structures": "The lowest few forms of each molecule and the lowest path's saddles were relaxed in ωB97X-D3(BJ), in def2-TZVP with def2-SVP on C and H. So were that path's intermediates, and the reactants' complex and the deepest one where the potential binds them by over 34 kJ/mol, in one whole spin. That functional also gave the harmonic vibrations (by finite differences), the dipoles, the Mayer bond orders and the Hirshfeld charges, whose free atoms are spherical, spin-restricted Hartree–Fock ones.", "energies": "Single points on those structures in def2-TZVPD, with no counterpoise correction. ωB97M-V is the main method, and each molecule has the spin that is lowest in it. Open shells are unrestricted, and so is a singlet saddle, pair's complex or molecule with a partly filled d shell, where ωB97X-D3(BJ) finds that lower. Those states were tested for stability only in that functional, from which the others start. The d⁰ molecules of Cr, Ru and Os were tested too, unless a doubt says otherwise, but are taken as open shells only where all four functionals prefer that by 8 kJ/mol or more, since exact exchange favours it. Other singlet molecules are restricted and untested. r²SCAN has no exact exchange, and usually puts barriers too low. Spin–orbit coupling is left out, but for the levels of free O, OH and halogen atoms, which are from separate first-order PBE0 runs in our DFT code.", "CCSD(T)": "On restricted Hartree–Fock orbitals with a frozen core, in def2-TZVPP, plus MP2's change on going to def2-QZVPP. It isn't extrapolated to a complete basis. Transition metals' outer s and p shells, and the d shells of Ga to Br and In to I, are correlated in these valence bases with no counterpoise correction, which overbinds their saddles and complexes (by up to 26 kJ/mol, or 39%, in a few tests in MP2).", "thermal_terms": "Ideal gases at 1 bar, of rigid rotors with unscaled harmonic vibrations, each in one conformer. The entropy of modes under about 100 cm⁻¹ is damped by Grimme's formula. All the methods share these terms.", "rates": "Transition-state theory from the free reactants over each saddle, with Eckart's tunnelling. That is in series with their meeting, as hard spheres 5 Å across, and with the products' parting, by detailed balance with such a meeting (or for a single product, with its falling apart at kT/h). They're forward rates, in the limit of high pressure, with any complex in a steady state. An error of 10 kJ/mol changes one eightfold at 300 °C. The shared entropies' error can be tenfold too, and isn't in the spread."}, "known_errors": ["Against measurements on small molecules, ωB97M-V missed three of our five marks. Its reaction enthalpies are off by 7 kJ/mol on average (8%) in 27 cases with no transition metal, which passed, and by 20 (24%) in 14 with one, which missed. Its 16 rates of abstraction are off threefold on average, which passed. Its 12 other rates are off twentyfold, and their changes between like cases by 106%, which missed. The worst are its only two of transition metals: Ti(NMe2)4 with NH3 is ten million times too slow, for no known reason, and Fe(CO)4 with H2, which changes spin, 20,000 times too fast. Its 20 activation energies are off by 7 kJ/mol (42%), which missed. In that order CCSD(T), which lacks that Ti case, is off by 6%, 16%, elevenfold, eightfold and 21%. Four more cases have no calculated rate. Nearly all the rates are of silanes and germanes, and none is of Mo, W, Ru, Rh or Ir, nor of an exchange between centres, a silylation, an addition to an oxo or a transfer of O.", "In 47 random cases with a rate, most of them small, a separate search from other random starts gave one over ten times higher in 1 (2%), by 300,000 times, and over ten times lower in 2.", "DFT refines only the potential's lowest saddle for a stage, unless that fails. "], "molecules": {"WCl6": {"spin": "singlet", "reacting_bonds": ["W–Cl 2.27 Å, order 1.17"], "charges_e": ["W +0.57"], "dipole_D": 0.01, "symmetry_number": 24}, "HBr": {"spin": "singlet", "reacting_bonds": ["H–Br 1.42 Å, order 0.99"], "dipole_D": 0.95, "symmetry_number": 1}, "WBrCl5": {"spin": "singlet", "reacting_bonds": ["W–Br 2.43 Å, order 1.16"], "charges_e": ["W +0.55"], "dipole_D": 0.23, "symmetry_number": 4}, "HCl": {"spin": "singlet", "reacting_bonds": ["H–Cl 1.28 Å, order 0.99"], "dipole_D": 1.26, "symmetry_number": 1}}, "reaction_enthalpy_at_298_K_kJ_mol": {"ωB97M-V": 2.9, "PW6B95-D3(BJ)": -1.5, "PBE0-D3(BJ)": -1.1, "r²SCAN-D4": 1.9, "CCSD(T)": -2.8, "range": "5.7 kJ/mol, of values near zero", "signs": "differ"}, "of_which_zero_point_kJ_mol": 0.4, "reaction_entropy_at_298_K_J_mol_K": 13.3, "ωB97M-V_reaction_free_energy_at_1_bar_kJ_mol": {"100 °C": -1.9, "200 °C": -3.1, "300 °C": -4.2, "400 °C": -5.3}, "paths": [{"whole_spin": "singlet", "tries": 192, "path": "The lowest found. A lower one may exist.", "stages": [{"saddle_between": "the reactants' complex and the products' complex, by descents in DFT", "imaginary_mode_cm-1": "400i", "enthalpy_over_the_free_reactants_at_298_K_kJ_mol": {"ωB97M-V": 110.5, "PW6B95-D3(BJ)": 109.5, "PBE0-D3(BJ)": 106.8, "r²SCAN-D4": 114.9, "CCSD(T)": 108.8, "range": "8.1 kJ/mol, 7% of their mean size", "signs": "agree"}, "of_which_zero_point_kJ_mol": -0.3, "entropy_at_298_K_J_mol_K": -128.4, "parting": ["W–Cl 2.56 Å, order 0.70", "H–Br 1.55 Å, order 0.65"], "forming": ["W–Br 2.80 Å, order 0.56", "H–Cl 1.69 Å, order 0.30"], "charge_on_the_first_reactants_atoms_e": -0.09, "structure_Å": "W 0.00 0.00 0.00; Cl 1.67 0.35 -1.59; Cl -2.54 0.20 0.20; Cl -0.07 2.25 0.21; Cl -0.58 -2.05 -0.71; Cl -0.52 -0.13 2.25; Cl 1.91 -0.86 0.97; Br -1.20 0.63 -2.45; H -2.39 0.50 -1.45"}]}], "rates": {"°C": [100, 200, 300, 400], "log10_rate_constant_cm3_per_molecule_and_s": {"ωB97M-V": [-28.5, -25.1, -22.8, -21.2], "PW6B95-D3(BJ)": [-28.4, -25.0, -22.7, -21.1], "PBE0-D3(BJ)": [-28.0, -24.7, -22.5, -20.9], "r²SCAN-D4": [-29.2, -25.6, -23.2, -21.5], "CCSD(T)": [-28.3, -24.9, -22.6, -21.0], "range": [1.2, 0.9, 0.7, 0.6]}, "ωB97M-V_log10_chance_per_collision": [-19.0, -15.6, -13.3, -11.7], "ωB97M-V_limited_at_300_°C_by": "a saddle", "ωB97M-V_tunnelling_factor_at_the_highest_saddle": [1.1, 1.1, 1.0, 1.0]}, "run_times": ["search over shapes, conformers and spins, with the learned potential OrbMol-v2, 4 runs (2 to 7 atoms): 10 to 24 s each on 4 vCPUs (AMD EPYC).", "ωB97X-D3(BJ) relaxations and vibrations, and single points in four functionals, in PySCF, 2 runs (7 atoms): 543 to 554 s each on 8 vCPUs (AMD EPYC).", "ωB97X-D3(BJ) relaxations and vibrations, and single points in four functionals, in PySCF, 2 runs (2 atoms): 8 to 10 s each on 4 vCPUs (AMD EPYC).", "search for a reaction's path, with the learned potential OrbMol-v2, 2 runs (9 atoms): 174 to 192 s each on 16 vCPUs (AMD EPYC, Intel Xeon).", "ωB97X-D3(BJ) saddle search and vibrations, and single points in four functionals, in PySCF (9 atoms): 3,051 s on 16 vCPUs (AMD EPYC).", "CCSD(T) in a triple-zeta basis, and MP2 in that and a quadruple-zeta one, in PySCF (9 atoms): 7,427 s on 32 vCPUs (AMD EPYC).", "CCSD(T) in a triple-zeta basis, and MP2 in that and a quadruple-zeta one, in PySCF, 2 runs (7 atoms): 1,409 to 1,579 s each on 16 vCPUs (AMD EPYC).", "CCSD(T) in a triple-zeta basis, and MP2 in that and a quadruple-zeta one, in PySCF, 2 runs (2 atoms): 4 to 6 s each on 4 vCPUs (AMD EPYC)."]}